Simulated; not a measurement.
{"formula": "Cs4HgP2S8", "space_group": "P-1", "property": "orbital make-up of the electronic states", "method": {"name": "r²SCAN+rVV10, with Löwdin's projections of the states", "program": "our DFT code", "known_error": "In our tests on 61 crystals, our DFT code and VASP agreed within 0.05 eV on a centre and 1 point on a share nine times in ten, but another choice of orbitals often changes a share by 10 to 60% of itself, and typically moves a centre by 0.1 eV, or by 0.3 for an early metal's d and 0.7 for a metal's p."}, "notes": ["Our DFT code projects the states on free atoms' orbitals, made orthogonal by Löwdin's method, and our own script averages over energy, so counts and shares are approximate.", "A shell's centre is the mean energy of the middle 80% of its filled states, over all its element's atoms, and its marks are the means around their 10% and 90% points. Its count includes its share of the bonds, so a formally empty shell has one too.", "Energies are from the valence-band top, and states are counted down to −17 eV. A shell may have gaps between its marks, so its centre is a mean and needn't be a level. Weight in a distant band can pull a mark far out, and the centre too.", "The shares of the highest filled and the lowest empty state are means over any states that are degenerate with them. Those within 0.3 eV can differ, since a flatter band nearby can outweigh that state.", "The empty d shell of Cs isn't projected on, so the other atoms' shares take in part of that weight.", "These states are calculated without spin–orbit coupling, which would split Cs 5p and Hg 5d.", "The remaining notes are on the crystal's structure and ground state.", "The gap in r²SCAN+rVV10 is typically 20 to 30% too narrow, by our tests."], "caution": "Some of these results are doubtful; see the notes after them.", "structure": {"cell": {"a": 6.888, "b": 7.074, "c": 9.521, "alpha": 98.54, "beta": 92.18, "gamma": 92.1}, "sites": [["Cs", "2i", 0.1957, 0.2586, 0.4723], ["Cs", "2i", 0.3775, 0.6805, 0.1628], ["Hg", "1a", 0, 0, 0], ["P", "2i", 0.2939, 0.7854, 0.7427], ["S", "2i", 0.1276, 0.5791, 0.8117], ["S", "2i", 0.1471, 0.0509, 0.789], ["S", "2i", 0.3057, 0.7631, 0.5286], ["S", "2i", 0.4413, 0.1854, 0.1572]], "relaxed_in": "r²SCAN+rVV10", "starting_structure": "a guess, made by putting other elements into another crystal's structure, and relaxing or resizing it with learned potentials"}, "values": {"filled_shells": {"Cs 5p": {"electrons_per_atom": 6.0, "centre_eV": -7.49, "lower_mark_eV": -7.9, "upper_mark_eV": -6.9}, "Hg 5d": {"electrons_per_atom": 9.9, "centre_eV": -6.82, "lower_mark_eV": -7.7, "upper_mark_eV": -6.0}, "P 3p": {"electrons_per_atom": 2.8, "centre_eV": null, "lower_mark_eV": null, "upper_mark_eV": -4.0}, "S 3p": {"electrons_per_atom": 4.8, "centre_eV": -1.85, "lower_mark_eV": -5.6, "upper_mark_eV": -0.3}}, "shares_within_0.3_eV_of_the_valence_band_top_percent": {"S 3p": 97, "the rest": 3}, "shares_within_0.3_eV_of_the_conduction_band_bottom_percent": {"S 3p": 42, "P 3p": 4, "Hg 5d": 3, "the rest": 50}, "shares_of_the_highest_filled_state_percent": {"S 3p": 97, "Hg 5d": 1, "the rest": 2}, "shares_of_the_lowest_empty_state_percent": {"S 3p": 38, "P 3p": 11, "the rest": 51}}, "ground_state": {"method": "r²SCAN+rVV10", "program": "our DFT code", "energy_above_hull_meV_per_atom": 0, "magnetic_order": "none"}, "notes_on_the_results": {"notes": ["Part of P 3p lies far down, among the s bands, which pull its lower mark down to −12.5 eV, and can pull its centre too, which comes out at −7.27 eV, so neither is given as a value.", "The highest energy at which Cs 5p holds most of the states is −7.09 eV, with no empty range between that and the next filled states.", "The rest of the states lies in shells that aren't named, such as most elements' outer s, or in no orbital, as between the atoms. At the conduction-band bottom it is so large that the named shells are a poor description. Most metals' empty p shells aren't projected on, so their neighbours' counts and shares take in part of that weight."]}, "run_times": {"this_property": ["Our DFT code, r²SCAN+rVV10 single point with density of states (15 atoms, 48 k-points, 384-point k-mesh for the density of states): 79 s on 16 vCPUs (Intel Xeon)."]}}